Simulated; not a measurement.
{"material": "P6₃/mmc Zr(10-11) on F-43m VFeSb(110)", "family": "metals on semiconductors and insulators", "design": {"substrate": "VFeSb", "film": "Zr", "fit": 1}, "method": "One abrupt interface between two stoichiometric slabs in vacuum, at 0 K, with the film strained to the substrate. Indices are on the axes of each space group's standard setting. Each crystal was relaxed beforehand in r²SCAN+rVV10 in VASP. The learned potential PET-MAD ranked its faces and endings, and with D3 chose the arrangement, and but for magnetic metals and some other magnets set the film's thinning and inner displacements and each slab's far face, which DFT holds as they are. r²SCAN+rVV10 in our DFT code (PAW, 480 eV, dipole correction) relaxed up to 6 Å on each side of the interface, and the same atoms of each slab alone, for up to three pairs of endings. The values are those of the pair with the highest work of separation less the cost of its two cuts, which is the potential's less what the bare slabs gain in DFT. Band edges are those of the unstrained bulk crystals in HSE06, plus any spin–orbit shift from r²SCAN in VASP, lined up by the atoms' potentials in each slab's middle, and followed to the interface along any field there.", "check_against_measurements": {"summary": "The barriers were compared with published measurements on 249 pairs, whatever face was measured and with a pair's two barriers related by its measured gap, and were 0.45 eV off for electrons and 0.53 for holes (root mean square), with the largest misses on wide gaps. Their differences between two substrates under one metal beat predicting none, though for electrons only narrowly without the gaps of over 5 eV, but those between two metals on one substrate didn't: they were 0.44 eV off against 0.38, though 70% of those measured at 0.2 eV or more had the right sign. The works were compared with those of 62 pairs, mostly from liquid drops on ceramics or glass and then raised by 28% (the median by which the solid metals' calculated surface energies exceed their liquids' measured surface tensions), and were 0.76 J/m² too high on average, most of all on nitrides, SiC and diamond, and their differences were worse than predicting none (1.04 against 0.54 J/m²). The dipole is unchecked. Where two metals' barriers were calculated to differ by 0.65 eV or more, the measured difference was typically a third of that, so a ranking of metals is the calculation's, and may not hold in real contacts. The 25 electron barriers that were calculated at 0.6 eV or less, with 1.5 eV or more for holes, were 0.5 eV too low on average. About a fifth of the library was added after this comparison: most of its magnets, ordered alloys and semimetals, every crystal of over 24 atoms, and those with Pr, Nd or a noble gas. Eleven electron barriers with those metals, seven of them Cr's, were then 0.77 eV off, or 0.43 without Cr on BN, which was 2.2 eV too low. Three more were stopped unfinished.", "properties": {"electron barrier": {"bar": "missed, with an error in a change of substrate of 0.63 eV, against a bar of 0.40 and 1.31 for predicting no change", "least_change_taken_as_resolved": "0.65 eV"}, "hole barrier": {"bar": "missed, with an error in a change of substrate of 0.80 eV, against a bar of 0.40 and 1.71 for predicting no change", "least_change_taken_as_resolved": "0.8 eV"}}, "failed": {"a barrier's change between two metals on one substrate": "an error of 0.44 eV, against a bar of 0.40 and 0.38 for predicting no change", "work of separation": "an error in a change of 1.04 J/m², against a bar of 0.45 and 0.54 for predicting no change"}}, "known_limit": "Against measurements of liquid metals on crystals with a gap, this method's works of separation did worse than predicting no change. They are those of ideal, clean faces, and can be many times the measured ones, above all on diamond, SiC and nitrides. Our DFT code often warns that a k-mesh, which is shifted off Γ, lacks the crystal's symmetry. For 107 bulk crystals with that warning, the HSE06 gaps were within 0.1 eV of VASP's. Its effect on the slabs is untested.", "warnings": ["Nothing tests how far the two crystals would react in time, or whether this interface could be grown. Other faces, endings or oxygen contents can give very different values."], "caution": "Some of these results are doubtful; see the notes after them.", "substrate": {"formula": "VFeSb", "space_group": "F-43m", "lattice_lengths_A": [5.738, 5.738, 5.738], "face": "(110)", "cells_in_the_ending": 1, "outer_planes_before_relaxing": "VFeSb, VFeSb at 2.0 Å", "on_the_relaxed_bare_face": "each element's outermost atom lies at a depth of 0.0 Å for Sb, 0.5 Å for Fe and 0.5 Å for V", "hse06_gap_eV": 1.44, "r2scan_rvv10_gap_without_spin_orbit_coupling_eV": 0.6, "spin_orbit_coupling_included": true, "bare_ionisation_energy_eV": 4.93, "bare_electron_affinity_eV": 3.48}, "film": {"formula": "Zr", "space_group": "P6_3/mmc", "lattice_lengths_A": [3.236, 3.236, 5.14], "face": "(10-11)", "cells_in_the_ending": 1, "outer_planes_before_relaxing": "Zr, Zr at 0.4 Å, Zr at 2.5 Å, Zr at 2.9 Å", "note": "The lattice lengths are the unstrained crystal's, and the bare levels the strained film's.", "bare_work_function_eV": 3.89}, "fit": "5 cells of Zr(10-11) on 4 of VFeSb(110), with [1-543] along [1-1-1], in 93.1 Å² and 182 atoms; the film is strained by +0.3% and −2.0% in the plane and +1.0% along its normal", "values": {"electron_barrier_eV": 0.62, "hole_barrier_eV": 0.82, "work_of_separation_J_per_m2": 3.78, "shortest_distance_across_A": 2.48, "interface_dipole_eV": -0.21}, "standard_errors": {}, "definitions": {"electron_barrier_eV": "The substrate's conduction edge less the Fermi level.", "hole_barrier_eV": "The Fermi level less the substrate's valence edge.", "work_of_separation_J_per_m2": "The energy to part the interface into two relaxed slabs, with the film still strained.", "shortest_distance_across_A": "The shortest distance between an atom of the substrate and one of the film.", "interface_dipole_eV": "How far joining raises the film's levels against the substrate's, from where a common vacuum level puts them."}, "search": ["the learned potential PET-MAD, with D3's dispersion, relaxed 32 placings, and has a work of separation of 3.94 J/m² for this one", "VFeSb ends, before relaxing and in one cell of its face, in VFeSb, VFeSb at 2.0 Å", "Zr ends, before relaxing and in one cell of its face, in Zr, Zr at 0.4 Å, Zr at 2.5 Å, Zr at 2.9 Å"], "other_endings": [], "bonding": "shortest distance across 2.48 Å (Zr–Fe, the film's atom first); contacts within 1.17 times their covalent radii and 0.7 Å of both atoms' shortest: Zr–Fe 8.6 per nm² at 2.48–3.14 Å, Zr–V 12.9 per nm² at 2.80–3.43 Å, Zr–Sb 10.7 per nm² at 2.92–3.24 Å", "structure": {"cell_A": [[8.115, 5.738, 0.0], [-8.115, 5.738, 0.0], [0.0, 0.0, 46.08]], "symbols": "V Fe Sb V Fe Sb V Fe Sb V Fe Sb V Fe Sb V Fe Sb V Fe Sb V Fe Sb V Fe Sb V Fe Sb V Fe Sb V Fe Sb V Fe Sb V Fe Sb V Fe Sb V Fe Sb V Fe Sb V Fe Sb V Fe Sb V Fe Sb V Fe Sb V Fe Sb V Fe Sb V Fe Sb V Fe Sb V Fe Sb V Fe Sb V Fe Sb V Fe Sb V Fe Sb V Fe Sb V Fe Sb V Fe Sb V Fe Sb V Fe Sb V Fe Sb V Fe Sb V Fe Sb V Fe Sb V Fe Sb V Fe Sb V Fe Sb V Fe Sb V Fe Sb Zr Zr Zr Zr Zr Zr Zr Zr Zr Zr Zr Zr Zr Zr Zr Zr Zr Zr Zr Zr Zr Zr Zr Zr Zr Zr Zr Zr Zr Zr Zr Zr Zr Zr Zr Zr Zr Zr Zr Zr Zr Zr Zr Zr Zr Zr Zr Zr Zr Zr", "substrate_atoms": 132, "positions_from_the_learned_potential_A": [[-4.06, 5.59, 7.06], [-2.03, 9.94, 7.06], [-4.06, 8.42, 6.63], [-2.03, 8.59, 8.76], [-4.06, 7.09, 8.84], [-2.03, 5.71, 8.97], [-4.06, 5.7, 10.95], [-2.03, 10.01, 10.97], [-4.06, 8.56, 10.86], [-2.03, 8.61, 12.93], [-4.06, 7.17, 12.93], [-2.03, 5.74, 12.93], [-4.06, 5.74, 14.96], [6.09, 4.3, 14.96], [4.06, 2.87, 14.96], [-2.03, 8.61, 16.99], [-4.06, 7.17, 16.99], [-2.03, 5.74, 16.99], [-4.06, 5.74, 19.02], [6.09, 4.3, 19.02], [4.06, 2.87, 19.02], [-2.03, 8.61, 21.05], [-4.06, 7.17, 21.05], [-2.03, 5.74, 21.05], [-4.05, 5.74, 23.08], [-2.03, 10.02, 23.06], [4.06, 2.87, 23.07], [-2.01, 8.56, 25.11], [-4.04, 7.14, 25.03], [-2.02, 5.69, 25.09], [-3.99, 5.55, 27.07], [6.05, 4.31, 27.21], [-4.04, 8.41, 27.15], [-0.0, 11.33, 7.06], [2.03, 4.2, 7.06], [-0.0, 2.68, 6.63], [2.03, 2.85, 8.76], [-0.0, 1.35, 8.84], [-6.09, 5.71, 8.97], [0.0, 11.43, 10.95], [2.03, 4.27, 10.97], [-0.0, 2.83, 10.86], [2.03, 2.87, 12.93], [0.0, 1.43, 12.93], [-6.09, 5.74, 12.93], [0.0, 0.0, 14.96], [2.03, 4.3, 14.96], [0.0, 2.87, 14.96], [2.03, 2.87, 16.99], [0.0, 1.43, 16.99], [-6.09, 5.74, 16.99], [0.0, 0.0, 19.02], [2.03, 4.3, 19.02], [-0.0, 2.87, 19.02], [2.03, 2.87, 21.05], [0.0, 1.43, 21.05], [-6.09, 5.74, 21.05], [0.0, 0.0, 23.07], [2.03, 4.28, 23.06], [-0.0, 2.87, 23.06], [2.03, 2.85, 25.1], [-0.02, 1.41, 25.03], [-6.09, 5.74, 25.09], [-0.08, 11.29, 27.09], [2.03, 4.36, 27.21], [-0.02, 2.68, 27.15], [-0.0, 5.59, 7.06], [2.03, 9.94, 7.06], [-0.0, 8.42, 6.63], [2.03, 8.59, 8.76], [-0.0, 7.09, 8.84], [2.03, 5.71, 8.97], [0.0, 5.7, 10.95], [2.03, 10.01, 10.97], [-0.0, 8.56, 10.86], [2.03, 8.61, 12.93], [0.0, 7.17, 12.93], [2.03, 5.74, 12.93], [0.0, 5.74, 14.96], [-6.09, 4.3, 14.96], [0.0, 8.61, 14.96], [2.03, 8.61, 16.99], [0.0, 7.17, 16.99], [2.03, 5.74, 16.99], [0.0, 5.74, 19.02], [-6.09, 4.3, 19.02], [-0.0, 8.61, 19.02], [2.03, 8.61, 21.05], [0.0, 7.17, 21.05], [2.03, 5.74, 21.05], [-0.0, 5.74, 23.07], [2.02, 10.03, 23.06], [0.0, 8.62, 23.06], [2.03, 8.59, 25.1], [-0.01, 7.17, 25.05], [2.03, 5.71, 25.07], [0.05, 5.59, 27.02], [2.04, 10.03, 27.08], [0.04, 8.47, 27.22], [4.06, 5.59, 7.06], [-2.03, 4.2, 7.06], [4.06, 8.42, 6.63], [-2.03, 2.85, 8.76], [4.06, 7.09, 8.84], [6.08, 5.71, 8.97], [4.06, 5.7, 10.95], [-2.03, 4.27, 10.97], [4.06, 8.56, 10.86], [-2.03, 2.87, 12.93], [4.06, 7.17, 12.93], [6.09, 5.74, 12.93], [4.06, 5.74, 14.96], [-2.03, 4.3, 14.96], [-4.06, 2.87, 14.96], [-2.03, 2.87, 16.99], [4.06, 7.17, 16.99], [6.09, 5.74, 16.99], [4.06, 5.74, 19.02], [-2.03, 4.3, 19.02], [-4.06, 2.87, 19.02], [-2.03, 2.87, 21.05], [4.06, 7.17, 21.05], [6.09, 5.74, 21.05], [4.07, 5.75, 23.07], [-2.03, 4.29, 23.06], [-4.06, 2.88, 23.06], [-2.04, 2.82, 25.11], [4.06, 7.16, 25.04], [6.08, 5.69, 25.1], [4.01, 5.59, 27.02], [-1.99, 4.32, 27.21], [4.03, 8.46, 27.21], [-2.85, 9.1, 39.45], [-2.86, 5.93, 39.05], [-1.22, 7.91, 37.16], [-1.23, 4.81, 36.65], [-2.85, 6.64, 34.61], [-1.23, 9.29, 34.2], [-1.26, 5.39, 32.09], [-2.87, 8.04, 31.73], [-1.18, 9.87, 29.69], [-1.62, 6.79, 29.0], [0.4, 9.1, 39.45], [0.39, 5.93, 39.05], [2.03, 7.91, 37.16], [2.01, 4.81, 36.65], [0.39, 6.64, 34.61], [2.02, 9.29, 34.2], [2.02, 5.38, 32.11], [0.39, 7.94, 31.65], [2.0, 9.81, 29.62], [2.03, 6.76, 29.01], [-4.47, 3.36, 39.45], [3.64, 5.93, 39.05], [-2.84, 2.17, 37.16], [5.26, 4.81, 36.65], [3.64, 6.64, 34.61], [-2.85, 3.55, 34.2], [5.29, 5.39, 32.1], [3.64, 7.94, 31.66], [-2.91, 4.13, 29.67], [5.62, 6.78, 29.03], [2.02, 3.36, 39.45], [-6.1, 5.93, 39.05], [-4.47, 7.91, 37.16], [-4.48, 4.81, 36.65], [-6.1, 6.64, 34.61], [3.64, 3.55, 34.2], [-4.51, 5.33, 32.2], [2.01, 2.37, 31.8], [3.7, 4.21, 29.61], [-4.62, 6.75, 29.51], [-1.22, 3.36, 39.45], [6.88, 5.93, 39.05], [0.4, 2.17, 37.16], [0.39, 10.55, 36.65], [-1.23, 0.9, 34.61], [0.39, 3.55, 34.2], [0.42, 11.06, 32.2], [-1.22, 2.31, 31.74], [0.33, 4.23, 29.61], [0.52, 1.02, 29.53]], "relaxed_positions_A": [[-4.06, 5.59, 7.06], [-2.03, 9.94, 7.06], [-4.06, 8.42, 6.63], [-2.03, 8.59, 8.76], [-4.06, 7.09, 8.84], [-2.03, 5.71, 8.97], [-4.06, 5.7, 10.95], [-2.03, 10.01, 10.97], [-4.06, 8.56, 10.86], [-2.03, 8.61, 12.93], [-4.06, 7.17, 12.93], [-2.03, 5.74, 12.93], [-4.06, 5.74, 14.96], [6.09, 4.3, 14.96], [4.06, 2.87, 14.96], [-2.03, 8.61, 16.99], [-4.06, 7.17, 16.99], [-2.03, 5.74, 16.99], [-4.06, 5.74, 19.02], [6.09, 4.3, 19.02], [4.06, 2.87, 19.02], [-2.03, 8.61, 21.05], [-4.06, 7.17, 21.05], [-2.03, 5.74, 21.05], [-4.07, 5.75, 23.08], [-2.03, 10.04, 23.08], [4.06, 2.88, 23.06], [-2.03, 8.6, 25.1], [-4.05, 7.17, 25.05], [-2.03, 5.74, 25.09], [-3.97, 5.58, 27.12], [6.02, 4.36, 27.2], [-4.06, 8.43, 27.16], [-0.0, 11.33, 7.06], [2.03, 4.2, 7.06], [-0.0, 2.68, 6.63], [2.03, 2.85, 8.76], [-0.0, 1.35, 8.84], [-6.09, 5.71, 8.97], [0.0, 11.43, 10.95], [2.03, 4.27, 10.97], [-0.0, 2.83, 10.86], [2.03, 2.87, 12.93], [0.0, 1.43, 12.93], [-6.09, 5.74, 12.93], [0.0, 0.0, 14.96], [2.03, 4.3, 14.96], [0.0, 2.87, 14.96], [2.03, 2.87, 16.99], [0.0, 1.43, 16.99], [-6.09, 5.74, 16.99], [0.0, 0.0, 19.02], [2.03, 4.3, 19.02], [0.0, 2.87, 19.02], [2.03, 2.87, 21.05], [0.0, 1.43, 21.05], [-6.09, 5.74, 21.05], [0.01, 0.01, 23.08], [2.03, 4.3, 23.07], [-0.0, 2.88, 23.06], [2.03, 2.87, 25.08], [-0.01, 1.44, 25.05], [-6.09, 5.76, 25.14], [-0.08, 11.32, 27.13], [2.03, 4.41, 27.2], [0.01, 2.69, 27.16], [-0.0, 5.59, 7.06], [2.03, 9.94, 7.06], [-0.0, 8.42, 6.63], [2.03, 8.59, 8.76], [-0.0, 7.09, 8.84], [2.03, 5.71, 8.97], [0.0, 5.7, 10.95], [2.03, 10.01, 10.97], [-0.0, 8.56, 10.86], [2.03, 8.61, 12.93], [0.0, 7.17, 12.93], [2.03, 5.74, 12.93], [0.0, 5.74, 14.96], [-6.09, 4.3, 14.96], [0.0, 8.61, 14.96], [2.03, 8.61, 16.99], [0.0, 7.17, 16.99], [2.03, 5.74, 16.99], [0.0, 5.74, 19.02], [-6.09, 4.3, 19.02], [0.0, 8.61, 19.02], [2.03, 8.61, 21.05], [0.0, 7.17, 21.05], [2.03, 5.74, 21.05], [-0.01, 5.75, 23.07], [2.03, 10.05, 23.1], [0.0, 8.62, 23.07], [2.03, 8.61, 25.12], [-0.0, 7.19, 25.09], [2.03, 5.75, 25.06], [0.04, 5.59, 27.0], [2.03, 10.1, 27.2], [0.03, 8.5, 27.23], [4.06, 5.59, 7.06], [-2.03, 4.2, 7.06], [4.06, 8.42, 6.63], [-2.03, 2.85, 8.76], [4.06, 7.09, 8.84], [6.08, 5.71, 8.97], [4.06, 5.7, 10.95], [-2.03, 4.27, 10.97], [4.06, 8.56, 10.86], [-2.03, 2.87, 12.93], [4.06, 7.17, 12.93], [6.09, 5.74, 12.93], [4.06, 5.74, 14.96], [-2.03, 4.3, 14.96], [-4.06, 2.87, 14.96], [-2.03, 2.87, 16.99], [4.06, 7.17, 16.99], [6.09, 5.74, 16.99], [4.06, 5.74, 19.02], [-2.03, 4.3, 19.02], [-4.06, 2.87, 19.02], [-2.03, 2.87, 21.05], [4.06, 7.17, 21.05], [6.09, 5.74, 21.05], [4.07, 5.75, 23.07], [-2.03, 4.3, 23.08], [-4.06, 2.89, 23.07], [-2.03, 2.86, 25.1], [4.06, 7.19, 25.08], [6.09, 5.74, 25.1], [4.02, 5.59, 27.01], [-1.96, 4.37, 27.2], [4.03, 8.5, 27.22], [-2.85, 9.2, 39.52], [-2.86, 6.03, 39.12], [-1.22, 8.01, 37.24], [-1.24, 4.91, 36.72], [-2.86, 6.74, 34.69], [-1.23, 9.39, 34.27], [-1.26, 5.47, 32.11], [-2.87, 8.1, 31.83], [-1.19, 9.92, 29.65], [-1.53, 6.78, 29.12], [0.4, 9.2, 39.52], [0.38, 6.03, 39.12], [2.02, 8.01, 37.24], [2.01, 4.91, 36.72], [0.39, 6.74, 34.69], [2.01, 9.39, 34.27], [2.01, 5.45, 32.14], [0.39, 8.02, 31.73], [2.0, 9.89, 29.67], [2.02, 6.76, 29.08], [-4.47, 3.46, 39.52], [3.63, 6.03, 39.12], [-2.85, 2.27, 37.24], [5.26, 4.91, 36.72], [3.64, 6.74, 34.69], [-2.86, 3.65, 34.27], [5.28, 5.47, 32.12], [3.63, 8.02, 31.73], [-2.9, 4.18, 29.65], [5.54, 6.78, 29.15], [2.02, 3.46, 39.52], [-6.11, 6.03, 39.12], [-4.47, 8.01, 37.24], [-4.48, 4.91, 36.72], [-6.1, 6.74, 34.69], [3.64, 3.65, 34.27], [-4.51, 5.4, 32.28], [2.01, 2.4, 31.9], [3.68, 4.22, 29.63], [-4.61, 6.79, 29.57], [-1.23, 3.46, 39.52], [6.88, 6.03, 39.12], [0.4, 2.27, 37.24], [0.39, 10.64, 36.72], [-1.23, 1.0, 34.69], [0.39, 3.65, 34.27], [0.41, 11.13, 32.28], [-1.23, 2.37, 31.83], [0.34, 4.23, 29.63], [0.51, 1.06, 29.58]], "largest_force_eV_per_A": 0.076}, "notes_on_the_results": {"warnings": ["The slab of VFeSb carries a field, by which its levels are put 0.22 eV lower at the interface than in its middle. The values are less sure for that.", "Alone, the slab of VFeSb has states deep in its gap, as a face that isn't fully reconstructed does. Its bare levels, the dipole and the work may therefore be far from a real surface's, and so may the line-up where the crystals hardly bond."]}, "run_times": ["structure search with the learned potential PET-MAD and D3 (182 atoms): 310 s on 16 vCPUs (Intel Xeon).", "r²SCAN+rVV10 potentials and edges of a bulk crystal in our DFT code (3 atoms): 7 s on 16 vCPUs (Intel Xeon).", "HSE06 band edges of a bulk crystal in our DFT code (3 atoms): 13 s on 16 vCPUs (AMD EPYC).", "r²SCAN+rVV10 relaxation of a slab in our DFT code, 3 runs (50 to 182 atoms): 79 to 1,286 s each on 16 vCPUs (AMD EPYC).", "r²SCAN+rVV10 single point of a slab in our DFT code (182 atoms): 417 s on 60 vCPUs (Intel Xeon).", "r²SCAN+rVV10 single point of a slab in our DFT code, 2 runs (50 to 132 atoms): 32 to 135 s each on 16 vCPUs (AMD EPYC, Intel Xeon)."]}